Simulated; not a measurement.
{"reaction": "TaF5 + Al(CH3)3 → Ta(CH3)F4 + Al(CH3)2F", "what": "Exchange of ligands in the gas: F on Ta changes places with CH3 on the Al of Al(CH3)3.", "about": "One reaction of two uncharged molecules in the gas. The first is a precursor for atomic layer or chemical vapour deposition, a fragment of one or the product of its earlier exchanges, and the other a co-reactant, etchant, by-product or radical that it may meet. Such reactions run where doses overlap, and are only analogues of those on a surface. The reaction was listed by rule, so the same pair may react faster in another way, and its molecules may never have been made. Each is taken as a monomer, though some, such as BH3 and many of Al's, dimerise. Formulas show which atoms are joined, and no multiple bonds.", "method": {"program": "PySCF 2.15.1, in Gaussian basis sets with density fitting. Elements beyond Kr have scalar-relativistic core potentials, and lighter ones no relativity.", "search": "The learned potential OrbMol-v2 searched each molecule's shapes, conformers and spins. It sought the path from random guesses with the bonds half made, and by drawing the free molecules together, and followed each saddle down on both sides. Isomers of one complex are taken to interconvert freely.", "structures": "The lowest few forms of each molecule and the lowest path's saddles were relaxed in ωB97X-D3(BJ), in def2-TZVP with def2-SVP on C and H. So were that path's intermediates, and the reactants' complex and the deepest one where the potential binds them by over 34 kJ/mol, in one whole spin. That functional also gave the harmonic vibrations (by finite differences), the dipoles, the Mayer bond orders and the Hirshfeld charges, whose free atoms are spherical, spin-restricted Hartree–Fock ones.", "energies": "Single points on those structures in def2-TZVPD, with no counterpoise correction. ωB97M-V is the main method, and each molecule has the spin that is lowest in it. Open shells are unrestricted, and so is a singlet saddle, pair's complex or molecule with a partly filled d shell, where ωB97X-D3(BJ) finds that lower. Those states were tested for stability only in that functional, from which the others start. The d⁰ molecules of Cr, Ru and Os were tested too, unless a doubt says otherwise, but are taken as open shells only where all four functionals prefer that by 8 kJ/mol or more, since exact exchange favours it. Other singlet molecules are restricted and untested. r²SCAN has no exact exchange, and usually puts barriers too low. Spin–orbit coupling is left out, but for the levels of free O, OH and halogen atoms, which are from separate first-order PBE0 runs in our DFT code.", "CCSD(T)": "On restricted Hartree–Fock orbitals with a frozen core, in def2-TZVPP, plus MP2's change on going to def2-QZVPP. It isn't extrapolated to a complete basis. Transition metals' outer s and p shells, and the d shells of Ga to Br and In to I, are correlated in these valence bases with no counterpoise correction, which overbinds their saddles and complexes (by up to 26 kJ/mol, or 39%, in a few tests in MP2).", "thermal_terms": "Ideal gases at 1 bar, of rigid rotors with unscaled harmonic vibrations, each in one conformer. The entropy of modes under about 100 cm⁻¹ is damped by Grimme's formula. All the methods share these terms.", "rates": "Transition-state theory from the free reactants over each saddle, with Eckart's tunnelling. That is in series with their meeting, as hard spheres 5 Å across, and with the products' parting, by detailed balance with such a meeting (or for a single product, with its falling apart at kT/h). They're forward rates, in the limit of high pressure, with any complex in a steady state. An error of 10 kJ/mol changes one eightfold at 300 °C. The shared entropies' error can be tenfold too, and isn't in the spread."}, "known_errors": ["Against measurements on small molecules, ωB97M-V missed three of our five marks. Its reaction enthalpies are off by 7 kJ/mol on average (8%) in 27 cases with no transition metal, which passed, and by 20 (24%) in 14 with one, which missed. Its 16 rates of abstraction are off threefold on average, which passed. Its 12 other rates are off twentyfold, and their changes between like cases by 106%, which missed. The worst are its only two of transition metals: Ti(NMe2)4 with NH3 is ten million times too slow, for no known reason, and Fe(CO)4 with H2, which changes spin, 20,000 times too fast. Its 20 activation energies are off by 7 kJ/mol (42%), which missed. In that order CCSD(T), which lacks that Ti case, is off by 6%, 16%, elevenfold, eightfold and 21%. Four more cases have no calculated rate. Nearly all the rates are of silanes and germanes, and none is of Mo, W, Ru, Rh or Ir, nor of an exchange between centres, a silylation, an addition to an oxo or a transfer of O.", "In 47 random cases with a rate, most of them small, a separate search from other random starts gave one over ten times higher in 1 (2%), by 300,000 times, and over ten times lower in 2.", "DFT refines only the potential's lowest saddle for a stage, unless that fails. "], "molecules": {"TaF5": {"spin": "singlet", "reacting_bonds": ["Ta–F 1.85 Å, order 1.07"], "charges_e": ["Ta +1.04"], "dipole_D": 0.01, "symmetry_number": 6}, "Al(CH3)3": {"spin": "singlet", "reacting_bonds": ["Al–C 1.96 Å, order 1.05"], "dipole_D": 0.01, "symmetry_number": 6}, "Ta(CH3)F4": {"spin": "singlet", "reacting_bonds": ["Ta–C 2.12 Å, order 1.10"], "charges_e": ["Ta +0.94"], "dipole_D": 1.78, "symmetry_number": 2}, "Al(CH3)2F": {"spin": "singlet", "reacting_bonds": ["Al–F 1.67 Å, order 1.06"], "charges_e": ["Al +0.65"], "dipole_D": 1.97, "symmetry_number": 2}}, "reaction_enthalpy_at_298_K_kJ_mol": {"ωB97M-V": -36.5, "PW6B95-D3(BJ)": -38.7, "PBE0-D3(BJ)": -35.0, "r²SCAN-D4": -31.9, "CCSD(T)": -39.8, "range": "7.9 kJ/mol, 22% of their mean size", "signs": "agree"}, "of_which_zero_point_kJ_mol": 1.2, "reaction_entropy_at_298_K_J_mol_K": 20.4, "ωB97M-V_reaction_free_energy_at_1_bar_kJ_mol": {"100 °C": -44.1, "200 °C": -46.2, "300 °C": -48.2, "400 °C": -50.3}, "paths": [{"whole_spin": "singlet", "tries": 64, "path": "The lowest found. A lower one may exist.", "stages": [{"no_barrier": "On the potential the free reactants can fall together into an intermediate with both the old and the new bonds with no barrier. ωB97X-D3(BJ) single points at 23 places on that approach, from +2 to -142 kJ/mol over those molecules in their lowest spins, show none over 4 kJ/mol, though one between two of them wouldn't show, and that functional and basis tend to bind more than ωB97M-V does."}, {"saddle_between": "an intermediate with both the old and the new bonds and the products' complex, by descents on the potential, whose saddle is like this one", "imaginary_mode_cm-1": "100i", "enthalpy_over_the_free_reactants_at_298_K_kJ_mol": {"ωB97M-V": -83.4, "PW6B95-D3(BJ)": -82.5, "PBE0-D3(BJ)": -70.9, "r²SCAN-D4": -75.6, "range": "12.5 kJ/mol, 16% of their mean size", "signs": "agree"}, "of_which_zero_point_kJ_mol": 7.4, "entropy_at_298_K_J_mol_K": -180.5, "parting": ["Ta–F 2.20 Å, order 0.33", "Al–C 2.89 Å, order 0.09"], "forming": ["Ta–C 2.20 Å, order 1.00", "Al–F 1.75 Å, order 0.72"], "charge_on_the_first_reactants_atoms_e": -0.17, "structure_Å": "Ta 0.00 0.00 0.00; F 1.75 -0.65 0.45; F 0.59 1.79 0.06; F 0.13 -0.51 -1.77; F 0.06 0.49 2.14; F -1.81 0.45 -0.06; Al 0.98 -0.71 3.01; C -0.09 -1.80 4.20; H 0.17 -2.87 4.11; H 0.11 -1.52 5.25; H -1.17 -1.70 4.03; C 2.87 -0.37 3.17; H 3.15 -0.19 4.22; H 3.18 0.50 2.57; H 3.45 -1.24 2.82; C -0.65 -1.88 0.93; H 0.08 -2.53 1.45; H -0.91 -2.44 0.01; H -1.56 -1.81 1.54"}], "lowest_complexes_found": [{"what": "the products' complex", "enthalpy_over_the_free_reactants_at_298_K_kJ_mol": {"ωB97M-V": -145.5, "PW6B95-D3(BJ)": -143.7, "PBE0-D3(BJ)": -131.3, "r²SCAN-D4": -138.6, "range": "14.2 kJ/mol, 10% of their mean size", "signs": "agree"}, "entropy_at_298_K_J_mol_K": -165.7, "parting": ["Ta–F 2.09 Å, order 0.48", "Al–C 3.50 Å, order 0.00"], "forming": ["Ta–C 2.16 Å, order 1.12", "Al–F 1.84 Å, order 0.54"], "other_bonds_between_the_two": ["F–Al 1.85 Å, order 0.53"], "charge_on_the_first_reactants_atoms_e": -0.03}, {"what": "an intermediate with both the old and the new bonds", "enthalpy_over_the_free_reactants_at_298_K_kJ_mol": {"ωB97M-V": -112.6, "PW6B95-D3(BJ)": -112.4, "PBE0-D3(BJ)": -106.5, "r²SCAN-D4": -112.7, "range": "6.2 kJ/mol, 6% of their mean size", "signs": "agree"}, "entropy_at_298_K_J_mol_K": -175.8, "parting": ["Ta–F 2.07 Å, order 0.49", "Al–C 2.16 Å, order 0.49"], "forming": ["Ta–C 2.33 Å, order 0.69", "Al–F 1.82 Å, order 0.56"], "charge_on_the_first_reactants_atoms_e": -0.1}]}], "rates": {"°C": [100, 200, 300, 400], "log10_rate_constant_cm3_per_molecule_and_s": {"ωB97M-V": [-9.5, -9.5, -9.5, -9.5], "PW6B95-D3(BJ)": [-9.5, -9.5, -9.5, -9.5], "PBE0-D3(BJ)": [-9.5, -9.5, -9.6, -9.9], "r²SCAN-D4": [-9.5, -9.5, -9.5, -9.7], "range": [0.0, 0.0, 0.1, 0.4]}, "ωB97M-V_log10_chance_per_collision": [0.0, 0.0, 0.0, -0.1], "ωB97M-V_limited_at_300_°C_by": "the reactants' meeting, so this is only a ceiling, and the need to line up can make the real rate far lower", "ωB97M-V_tunnelling_factor_at_the_highest_saddle": [1.0, 1.0, 1.0, 1.0]}, "doubts": ["Some of these results are doubtful; see the notes after them."], "notes_on_the_results": {"doubts": ["Its highest saddle lies below the free reactants in electronic energy, where transition-state theory overstates the rate."]}, "run_times": ["search over shapes, conformers and spins, with the learned potential OrbMol-v2, 4 runs (6 to 13 atoms): 19 to 38 s each on 4 vCPUs (AMD EPYC).", "ωB97X-D3(BJ) relaxations and vibrations, and single points in four functionals, in PySCF, 2 runs (6 to 9 atoms): 149 to 338 s each on 8 vCPUs (AMD EPYC).", "ωB97X-D3(BJ) relaxations and vibrations, and single points in four functionals, in PySCF, 2 runs (10 to 13 atoms): 127 to 320 s each on 4 vCPUs (AMD EPYC).", "search for a reaction's path, with the learned potential OrbMol-v2 (19 atoms): 516 s on 16 vCPUs (AMD EPYC).", "ωB97X-D3(BJ) single points along a path, in PySCF (19 atoms): 287 s on 16 vCPUs (AMD EPYC).", "ωB97X-D3(BJ) saddle search and vibrations, and single points in four functionals, in PySCF (19 atoms): 1,048 s on 16 vCPUs (AMD EPYC).", "ωB97X-D3(BJ) relaxation of a complex, its vibrations, and single points in four functionals, in PySCF, 2 runs (19 atoms): 1,765 to 1,816 s each on 16 vCPUs (AMD EPYC).", "CCSD(T) in a triple-zeta basis, and MP2 in that and a quadruple-zeta one, in PySCF, 3 runs (6 to 13 atoms): 176 to 641 s each on 8 vCPUs (AMD EPYC).", "CCSD(T) in a triple-zeta basis, and MP2 in that and a quadruple-zeta one, in PySCF (9 atoms): 697 s on 16 vCPUs (AMD EPYC)."]}